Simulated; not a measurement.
{"property": "how strain changes a point defect's energies", "host": "monoclinic HfO2", "formula": "HfO2", "defect": "B on a site of Hf", "symbol": "B_Hf", "method": "Plane-wave PAW DFT, in a supercell of 144 sites with one k-point away from Γ, Gaussian smearing of 0.01 eV and no symmetry, at 0 K and without vibrations, dispersion or spin–orbit coupling. Each charge starts from its own lowest site, structure and spin, which a search of many sites, rebonded shapes and random moves had found in r²SCAN and HSE06, without strain. HSE06 relaxed the atoms to 0.005 eV/Å without strain, and to 0.01 at each strain of the series. DD-r²SCAN and r²SCAN each moved the atoms again, without strain. Each method has its own lattice and elastic constants, and its cutoff's middle is 510 eV in HSE06, 570 eV in DD-r²SCAN and 570 eV in r²SCAN. DD-r²SCAN is a dielectric-dependent global hybrid on r²SCAN, whose 22.0% of exact exchange is the inverse of r²SCAN's optical permittivity. Each relaxed cell was searched for lower electronic states, with an open shell's net spin held. A strained one starts from the unstrained structure and magnetic order, so another form may come lower under strain. Dipoles come from the stress less the perfect supercell's, averaged over the defect's own symmetry. Charged formation energies have Kumagai and Oba's correction, with r²SCAN's static permittivity and its slope in the strain. Their dipoles take the band edge's own slope, in place of the program's estimated offset.", "known_error": "Against measurements, and as a share of their mean size, HSE06 missed the volumes of 12 dopants in Si, Ge, GaAs and diamond by 20% on average, the pressure shifts of 16 levels in Si, Ge, GaAs and InP by 19%, and the traceless dipoles of 6 defects in Si and diamond by 26%, with every clear sign right. Most of those levels' shifts are largely the band's own. No other host was checked, and so no oxide or nitride.", "definitions": "Strain and stress are positive in tension. The conventional cell's a lies along x and its b in the plane of x and y, and tensors are listed as xx, yy, zz, yz, xz and xy. The elastic dipole is minus the formation energy's slope in the strain, with the atoms' chemical potentials fixed. The relaxation volume is that energy's slope in the pressure, where 1 Å³ is 6.24 meV/GPa. It's the crystal's change of volume at a fixed number of sites. An atom's listed neighbours are only its nearest, and may leave out bonds that are over about a tenth longer. A charged defect's values depend on where its electrons go, and have the Fermi level tied to the valence band's top unless they name the conduction band. Where a strain splits either edge, dipoles and slopes take its mean, while the series takes the highest valence state and the lowest conduction one. Under biaxial strain the crystal is a film on the named plane with a free face, and under uniaxial stress a bar along the named direction with free sides, both by linear elasticity. The values hold only for the printed form and its copies under the host's symmetry. Any form on an unlike site or along an unlike bond wasn't strained, though it can lie close in energy and have slopes of the other sign.", "notes": ["By the search it can also take the charge +1, at which it wasn't strained.", "All the methods share a supercell and k-point that needn't have the host's symmetry. Where an unpaired electron has nearly equal orbitals to choose from, that can pick one or turn the dipole."], "host_crystal": {"space_group": "P2_1/c", "a_b_c_Å": {"HSE06": [5.127, 5.174, 5.302], "DD-r²SCAN": [5.102, 5.164, 5.274], "r²SCAN": [5.113, 5.182, 5.295]}, "β_in_HSE06_degrees": 99.6, "volume_per_atom_Å3": {"HSE06": 11.56, "DD-r²SCAN": 11.42, "r²SCAN": 11.53}, "bulk_modulus_GPa": {"HSE06": 209, "DD-r²SCAN": 202, "r²SCAN": 195}, "elastic_constants_in_HSE06_GPa": {"C11": 358, "C12": 180, "C13": 107, "C15": 45, "C22": 421, "C23": 174, "C25": -9, "C33": 305, "C35": 2, "C44": 97, "C46": -11, "C55": 101, "C66": 141}, "band_gap_eV": {"HSE06": 5.72, "DD-r²SCAN": 6.59, "r²SCAN": 4.59}, "gap_under_pressure_meV_per_GPa": {"HSE06": 0.4, "DD-r²SCAN": 7.8, "r²SCAN": 5.4}, "dipole_to_add_per_unit_charge_for_the_conduction_band_in_HSE06_eV": [0.9, 1.7, -2.1, 0.0, -2.7, 0.0]}, "states": [{"charge": 0, "net_spin_μB": 1, "structure_in_HSE06": {"point_group_within_0.04_Å": "1", "in_words": "One B lies between the sites, with 3 O at 1.36 to 1.39 Å. A site of Hf, which in the perfect crystal has 7 neighbours at a mean 2.15 Å, is empty, with 3 O at 1.95 to 1.98 Å and 4 O at 2.35 to 2.44 Å from its middle. The host's other largest moves are O by 0.32 Å. The largest moments, in μB, are 0.62 on O and 0.29 on O.", "nearest_atoms_Å": ["B 0.59 -0.21 0.15", "O 0.65 -1.17 -0.82", "O 1.17 1.03 0.06", "O 0.28 -0.55 1.46", "O -1.45 1.78 -1.68", "O -2.31 -1.01 0.98", "O -1.82 1.89 1.13", "O -1.80 -0.95 -1.92", "O -3.48 2.12 -2.45"]}, "Bader_charges_and_volumes_in_HSE06": "B +2.41 e and 1.6 Å³; the perfect host's Hf +2.77 e and 9.8 Å³; the perfect host's O -1.39 e and 12.5 Å³", "elastic_dipole_eV": {"HSE06": [2.7, 0.0, 3.6, 1.6, 0.0, -1.7], "DD-r²SCAN": [2.7, -1.1, 4.0, 1.5, 0.0, -1.1], "r²SCAN": [2.6, -1.0, 3.5, 1.5, -0.1, -1.8]}, "relaxation_volume_Å3": {"HSE06": 2.1, "DD-r²SCAN": 2.6, "r²SCAN": 2.3}, "slopes_of_the_formation_energy": {"meV_per_%_of_biaxial_strain": {"(0 0 1)": {"HSE06": 7, "DD-r²SCAN": 22, "r²SCAN": 17}}, "meV_per_%_of_strain_under_uniaxial_stress": {"[1 0 0]": {"HSE06": -22, "DD-r²SCAN": -29, "r²SCAN": -27}}}}, {"charge": -1, "net_spin_μB": 0, "structure_in_HSE06": {"point_group_within_0.1_Å": "1", "in_words": "One B lies between the sites, with 3 O at 1.36 to 1.39 Å. A site of Hf, which in the perfect crystal has 7 neighbours at a mean 2.15 Å, is empty, with 3 O at 1.97 to 1.98 Å and 4 O at 2.33 to 2.45 Å from its middle. The host's other largest moves are O by 0.32 Å.", "nearest_atoms_Å": ["B 0.59 -0.21 0.14", "O 0.65 -1.17 -0.82", "O 1.20 1.03 0.07", "O 0.28 -0.55 1.46", "O -1.33 1.78 -1.69", "O -2.32 -1.02 0.99", "O -1.82 1.87 1.12", "O -1.82 -0.95 -1.91"]}, "Bader_charges_and_volumes_in_HSE06": "B +2.41 e and 1.6 Å³", "elastic_dipole_eV": {"HSE06": [7.6, -4.2, 0.6, 1.4, 0.3, -1.2], "DD-r²SCAN": [8.4, -5.0, 2.8, 1.4, 0.0, -1.1], "r²SCAN": [7.9, -4.9, 2.1, 1.4, 0.2, -1.0]}, "relaxation_volume_Å3": {"HSE06": 2.1, "DD-r²SCAN": 3.8, "r²SCAN": 3.3}, "relaxation_volume_with_the_Fermi_level_at_the_conduction_band_Å3": {"HSE06": 2.1, "DD-r²SCAN": 2.5, "r²SCAN": 2.4}, "slopes_of_the_formation_energy": {"meV_per_%_of_biaxial_strain": {"(0 0 1)": {"HSE06": -28, "DD-r²SCAN": -7, "r²SCAN": -9}}, "meV_per_%_of_strain_under_uniaxial_stress": {"[1 0 0]": {"HSE06": -90, "DD-r²SCAN": -103, "r²SCAN": -95}}}}], "levels": [{"transition": "(0/-1)", "above_the_valence_band_eV": {"HSE06": 0.85, "DD-r²SCAN": 1.32, "r²SCAN": 0.2}, "growth_of_its_distance_from_the_valence_band_meV_per_GPa": {"HSE06": 0, "DD-r²SCAN": 8, "r²SCAN": 6}, "growth_of_its_distance_from_the_conduction_band_meV_per_GPa": {"HSE06": 0, "DD-r²SCAN": 0, "r²SCAN": -1}}], "agreement_of_the_methods": "Each of the defect's volumes and slopes has 3 methods. Of the 8 that aren't close to zero, they agree on every sign, and their range is a median 33% of the largest size. They agree on the order of the charges' volumes.", "series_in_HSE06": {"hydrostatic_pressure": {"volume_change_%": [-1.5, 0.0, 1.5], "pressure_GPa": [3.05, 0.0, -3.16], "band_gap_eV": [5.732, 5.718, 5.723], "charge_0": {"change_in_formation_energy_meV": [42, 0, -45], "mean_distance_from_B_to_its_3_nearest_O_Å": [1.374, 1.376, 1.379]}, "charge_-1": {"change_in_formation_energy_meV": [55, 0, -33], "mean_distance_from_B_to_its_3_nearest_O_Å": [1.375, 1.377, 1.379]}, "(0/-1)_above_the_valence_band_eV": [0.862, 0.849, 0.861]}, "biaxial_strain_on_(0 0 1)": {"strain_%": [-2.0, -1.0, 0.0, 1.0, 2.0], "stress_GPa": [-8.91, -4.41, 0.0, 4.24, 8.28], "volume_change_per_unit_strain": 1.08, "band_gap_eV": [5.882, 5.782, 5.718, 5.67, 5.63], "rise_of_the_valence_top_beyond_its_mean_slope_meV": [-37, -8, 0, -7, -28], "charge_0": {"change_in_formation_energy_meV": [-81, -24, 0, -11, -58], "mean_distance_from_B_to_its_3_nearest_O_Å": [1.373, 1.375, 1.376, 1.378, 1.379]}, "charge_-1": {"change_in_formation_energy_meV": [22, 17, 0, -38, -99], "mean_distance_from_B_to_its_3_nearest_O_Å": [1.374, 1.376, 1.377, 1.378, 1.379]}, "(0/-1)_above_the_valence_band_eV": [0.952, 0.89, 0.849, 0.823, 0.809]}, "uniaxial_stress_along_[1 0 0]": {"strain_%": [-1.0, 0.0, 1.0], "stress_GPa": [-2.48, 0.0, 2.59], "volume_change_per_unit_strain": 0.49, "band_gap_eV": [5.737, 5.718, 5.7], "charge_0": {"change_in_formation_energy_meV": [19, 0, -26], "mean_distance_from_B_to_its_3_nearest_O_Å": [1.377, 1.376, 1.376]}, "charge_-1": {"change_in_formation_energy_meV": [89, 0, -90], "mean_distance_from_B_to_its_3_nearest_O_Å": [1.378, 1.377, 1.377]}, "(0/-1)_above_the_valence_band_eV": [0.92, 0.849, 0.785]}}, "run_times": ["HSE06 relaxation and search for lower states of the perfect supercell, in the DFT code (144 atoms): 42 s on one H200.", "HSE06 relaxation and search for lower states, in the DFT code (144 atoms): 45 s on one H100.", "HSE06 relaxations and searches for lower states under strain of the perfect supercell, in the DFT code, 2 runs (144 atoms): 76 to 92 s each on one H200.", "HSE06 relaxations and searches for lower states under strain of the perfect supercell, in the DFT code (144 atoms): 138 s on one H100.", "HSE06 relaxations and searches for lower states under strain, in the DFT code (144 atoms): 271 s on one H100.", "HSE06 relaxation and search for lower states, in the DFT code (144 atoms): 39 s on one H200.", "HSE06 relaxations and searches for lower states under strain, in the DFT code (144 atoms): 268 s on one H200.", "DD-r²SCAN relaxation and search for lower states of the perfect supercell, in the DFT code (144 atoms): 56 s on one H200.", "DD-r²SCAN relaxation and search for lower states, in the DFT code, 2 runs (144 atoms): 55 to 61 s each on one H200.", "r²SCAN relaxation and search for lower states of the perfect supercell, in the DFT code (144 atoms): 178 s on 16 vCPUs (AMD EPYC).", "r²SCAN relaxation and search for lower states, in the DFT code, 2 runs (144 atoms): 188 to 271 s each on 16 vCPUs (AMD EPYC)."]}